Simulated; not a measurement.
{"property": "segregation of a dopant, solute or vacancy to a planar fault", "host": "AlN", "host_structure": "wurtzite", "fault": "prismatic stacking fault on (1 1 -2 0), with a shift of 1/2[1 -1 0 1]", "guest": "Sc on a site of Al, neutral", "series": ["Guests on sites of Al at the prismatic stacking fault on (1 1 -2 0), with a shift of 1/2[1 -1 0 1] in wurtzite AlN"], "definition": "A segregation energy is that of the cell with the guest at a site, less that with it at the reference, 11.8 Å from the fault's middle. A negative one means that the fault binds the guest. The record is for this charge alone, which needn't be the stable one.", "method": "r²SCAN, with plane waves and PAW, in a fixed periodic cell of 240 sites, in which the faults lie 23 Å apart and the guest 10.0 Å from its images. The learned potential PET-MAD, which knows no charge, relaxed 24 starts, with the guest or its neighbours pushed off each site. r²SCAN relaxed every atom, from each ideal site, shaken and without symmetry. The plane waves faded out smoothly about a cutoff of 510 eV, with Gaussian smearing of 0.01 eV, and energies are taken to zero width. The k-mesh was 2×2×1, shifted off Γ. The DFT code's search for lower electronic states ran on each final structure, and included magnetic ones. HSE06 and PBEsol repeated the main sites as single points on r²SCAN's structures, at 480 and 480 eV. The structures were scaled by 1.002 for PBEsol, which brings the pure host to that functional's own volume. There is no spin–orbit coupling, and no vibration or temperature. Neighbours are listed out to 2.30 Å, or to 1.22 times the nearest one's distance if that is more.", "known_errors": "No segregation energy has been checked against a measurement. Wider or longer cells moved ten guests' energies by 0.003 eV (3%) on average, and at most by 0.019. A search with about three times the starts, and harder shakes, changed one of 32 cases drawn at random by over 0.01 eV: an interstitial H, by 0.08. None of those guests had a lone pair.", "segregation_energy_on_the_site_nearest_the_fault's_middle_eV": {"r2SCAN": -0.268, "HSE06": -0.248, "PBEsol": -0.251}, "agreement": "The methods agree on the sign. They span 0.02, or 8% of their mean size.", "sites": [{"height_ang": -0.9, "segregation_energy_eV": {"r2SCAN": -0.268, "HSE06": -0.248, "PBEsol": -0.251}, "r2SCAN": {"without_the_guest": {"neighbours_ang": "1 N at 1.863, 2 N at 1.898, 1 N at 1.947", "bader_charge_e": 2.49}, "neighbours_ang": "1 N at 2.034, 1 N at 2.047, 1 N at 2.077, 1 N at 2.130", "move_off_the_site_ang": 0.15, "bader_charge_e": 1.89, "gap_on_a_mesh_that_misses_the_band_edges_eV": 4.76}}, {"height_ang": -2.42, "segregation_energy_eV": {"r2SCAN": 0.179, "HSE06": 0.171, "PBEsol": 0.151}, "r2SCAN": {"without_the_guest": {"neighbours_ang": "1 N at 1.845, 1 N at 1.879, 2 N at 1.895", "bader_charge_e": 2.5}, "neighbours_ang": "1 N at 1.983, 1 N at 2.035, 1 N at 2.051, 1 N at 2.066", "move_off_the_site_ang": 0.05, "bader_charge_e": 1.88, "gap_on_a_mesh_that_misses_the_band_edges_eV": 5.12}}, {"height_ang": -3.98, "segregation_energy_eV": {"r2SCAN": -0.016}, "r2SCAN": {"without_the_guest": {"neighbours_ang": "3 N at 1.889, 1 N at 1.899", "bader_charge_e": 2.5}, "neighbours_ang": "2 N at 2.039, 1 N at 2.044, 1 N at 2.074", "move_off_the_site_ang": 0.07, "bader_charge_e": 1.89, "gap_on_a_mesh_that_misses_the_band_edges_eV": 5.19}}, {"height_ang": -5.53, "segregation_energy_eV": {"r2SCAN": 0.008}, "r2SCAN": {"without_the_guest": {"neighbours_ang": "3 N at 1.888, 1 N at 1.900", "bader_charge_e": 2.5}, "neighbours_ang": "3 N at 2.039, 1 N at 2.075", "move_off_the_site_ang": 0.06, "bader_charge_e": 1.88, "gap_on_a_mesh_that_misses_the_band_edges_eV": 5.21}}, {"height_ang": -10.19, "segregation_energy_eV": {"r2SCAN": -0.001}, "r2SCAN": {"without_the_guest": {"neighbours_ang": "3 N at 1.888, 1 N at 1.900", "bader_charge_e": 2.5}, "neighbours_ang": "3 N at 2.040, 1 N at 2.075", "move_off_the_site_ang": 0.07, "bader_charge_e": 1.88, "gap_on_a_mesh_that_misses_the_band_edges_eV": 5.22}}, {"height_ang": 11.75, "role": "the reference", "stands_at_eV": 0.0, "r2SCAN": {"without_the_guest": {"neighbours_ang": "3 N at 1.888, 1 N at 1.900", "bader_charge_e": 2.5}, "neighbours_ang": "3 N at 2.039, 1 N at 2.075", "move_off_the_site_ang": 0.07, "bader_charge_e": 1.88, "gap_on_a_mesh_that_misses_the_band_edges_eV": 5.22}}], "relaxation_volume_at_the_reference_from_the_cell's_pressure_r2SCAN_ang3": 7.2, "clean_fault_r2SCAN": {"energy_mJ_per_m2": 1136, "expansion_along_the_normal_ang": 0.19, "volume_for_each_site_ang3": 10.49}, "perfect_crystal_r2SCAN": {"space_group": "P6_3mc (186)", "unstrained_cell_to_which_the_indices_refer": {"a_ang": 3.107, "b_ang": 3.107, "c_ang": 4.979, "alpha": 90.0, "beta": 90.0, "gamma": 120.0}, "bulk_modulus_at_fixed_shape_and_sites_GPa": 211, "unstrained_gap_eV": 4.91}, "structures_r2SCAN": {"about": "The atoms are those nearest the guest, in Å from it, with z along the fault's normal.", "cell_ang": [[9.958, 0.0, 0.0], [0.0, 10.763, 0.0], [-2.489, 0.0, 23.493]], "at_a_height_of_-0.9_ang": ["Sc 0.000 0.000 0.000", "N 0.574 0.867 -1.749", "N 0.571 -0.148 1.960", "N -2.076 -0.040 -0.013", "N 0.528 -2.063 0.026", "Al -0.083 -1.948 1.818", "N 2.934 -0.051 -0.019", "Al 2.432 0.818 -1.601", "Al -0.082 2.590 -1.614", "Al 2.438 -0.162 1.841", "Al 2.411 -1.940 -0.005", "Al -2.607 0.806 -1.560", "Al -2.602 -0.132 1.801", "Al -0.088 -0.115 -3.166", "Al -2.589 -1.904 -0.020", "Al -0.088 -2.838 -1.532", "N -1.987 -1.979 1.786", "N 0.507 3.360 -0.026", "Al -0.088 0.775 3.375"], "at_the_reference": ["Sc 0.000 0.000 0.000", "N 0.574 0.974 -1.698", "N 0.573 -1.957 0.000", "N 0.574 0.974 1.698", "N -2.075 0.000 0.000", "N 2.959 0.000 0.000", "Al 2.450 0.917 1.594", "Al 2.450 0.917 -1.594", "Al 2.450 -1.838 0.000", "Al -0.065 2.721 -1.589", "Al -0.065 2.721 1.589", "Al -0.065 -2.734 -1.570", "Al -0.065 -2.734 1.570", "Al -2.585 0.901 1.566", "Al -2.585 0.901 -1.566", "Al -2.585 -1.807 0.000", "Al -0.065 0.008 -3.157", "Al -0.065 0.008 3.157"]}, "run_times": ["r²SCAN relaxation of the perfect crystal, in the DFT code (4 atoms): 10 s on 8 vCPUs (AMD EPYC).", "a search of a boundary's structures on the learned potential PET-MAD (60 atoms): 63 s on 16 vCPUs (AMD EPYC).", "r²SCAN relaxation of a fault, with single points of it and of the perfect crystal, in the DFT code (60 atoms): 410 s on 16 vCPUs (AMD EPYC).", "a search of a guest's sites and forms on the learned potential PET-MAD (240 atoms): 83 s on 16 vCPUs (Intel Xeon).", "r²SCAN runs of the wide cell without a guest, in the DFT code, 2 runs (240 atoms): 18 to 88 s each on 16 vCPUs (AMD EPYC, Intel Xeon).", "r²SCAN relaxation and single point of a guest at one site, in the DFT code, 6 runs (240 atoms): 245 to 752 s each on 16 vCPUs (AMD EPYC, Intel Xeon).", "HSE06 single points on r²SCAN's structures, in the DFT code (240 atoms): 1,610 s on 32 vCPUs (AMD EPYC 9755).", "PBEsol search for the perfect crystal's volume, in the DFT code (4 atoms): 4 s on 8 vCPUs (AMD EPYC).", "PBEsol single points on r²SCAN's structures, in the DFT code, 3 runs (240 atoms): 90 to 154 s each on 16 vCPUs (AMD EPYC 9755, Intel Xeon)."]}